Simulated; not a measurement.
{"reaction": "Nb(CH3)3Cl2 + CH3OH → Nb(CH3O)(CH3)2Cl2 + CH4", "what": "Protolysis in the gas: the CH3O of CH3OH takes the place of CH3 on Nb, and that leaves with its H.", "about": "One reaction of two uncharged molecules in the gas. The first is a precursor for atomic layer or chemical vapour deposition, a fragment of one or the product of its earlier exchanges, and the other a co-reactant, etchant, by-product or radical that it may meet. Such reactions run where doses overlap, and are only analogues of those on a surface. The reaction was listed by rule, so the same pair may react faster in another way, and its molecules may never have been made. Each is taken as a monomer, though some, such as BH3 and many of Al's, dimerise. Formulas show which atoms are joined, and no multiple bonds.", "method": {"program": "PySCF 2.15.1, in Gaussian basis sets with density fitting. Elements beyond Kr have scalar-relativistic core potentials, and lighter ones no relativity.", "search": "The learned potential OrbMol-v2 searched each molecule's shapes, conformers and spins. It sought the path from random guesses with the bonds half made, and by drawing the free molecules together, and followed each saddle down on both sides. Isomers of one complex are taken to interconvert freely.", "structures": "The lowest few forms of each molecule and the lowest path's saddles were relaxed in ωB97X-D3(BJ), in def2-TZVP with def2-SVP on C and H. So were that path's intermediates, and the reactants' complex and the deepest one where the potential binds them by over 34 kJ/mol, in one whole spin. That functional also gave the harmonic vibrations (by finite differences), the dipoles, the Mayer bond orders and the Hirshfeld charges, whose free atoms are spherical, spin-restricted Hartree–Fock ones.", "energies": "Single points on those structures in def2-TZVPD, with no counterpoise correction. ωB97M-V is the main method, and each molecule has the spin that is lowest in it. Open shells are unrestricted, and so is a singlet saddle, pair's complex or molecule with a partly filled d shell, where ωB97X-D3(BJ) finds that lower. Those states were tested for stability only in that functional, from which the others start. The d⁰ molecules of Cr, Ru and Os were tested too, unless a doubt says otherwise, but are taken as open shells only where all four functionals prefer that by 8 kJ/mol or more, since exact exchange favours it. Other singlet molecules are restricted and untested. r²SCAN has no exact exchange, and usually puts barriers too low. Spin–orbit coupling is left out, but for the levels of free O, OH and halogen atoms, which are from separate first-order PBE0 runs in our DFT code.", "CCSD(T)": "On restricted Hartree–Fock orbitals with a frozen core, in def2-TZVPP, plus MP2's change on going to def2-QZVPP. It isn't extrapolated to a complete basis. Transition metals' outer s and p shells, and the d shells of Ga to Br and In to I, are correlated in these valence bases with no counterpoise correction, which overbinds their saddles and complexes (by up to 26 kJ/mol, or 39%, in a few tests in MP2).", "thermal_terms": "Ideal gases at 1 bar, of rigid rotors with unscaled harmonic vibrations, each in one conformer. The entropy of modes under about 100 cm⁻¹ is damped by Grimme's formula. All the methods share these terms.", "rates": "Transition-state theory from the free reactants over each saddle, with Eckart's tunnelling. That is in series with their meeting, as hard spheres 5 Å across, and with the products' parting, by detailed balance with such a meeting (or for a single product, with its falling apart at kT/h). They're forward rates, in the limit of high pressure, with any complex in a steady state. An error of 10 kJ/mol changes one eightfold at 300 °C. The shared entropies' error can be tenfold too, and isn't in the spread."}, "known_errors": ["Against measurements on small molecules, ωB97M-V missed three of our five marks. Its reaction enthalpies are off by 7 kJ/mol on average (8%) in 27 cases with no transition metal, which passed, and by 20 (24%) in 14 with one, which missed. Its 16 rates of abstraction are off threefold on average, which passed. Its 12 other rates are off twentyfold, and their changes between like cases by 106%, which missed. The worst are its only two of transition metals: Ti(NMe2)4 with NH3 is ten million times too slow, for no known reason, and Fe(CO)4 with H2, which changes spin, 20,000 times too fast. Its 20 activation energies are off by 7 kJ/mol (42%), which missed. In that order CCSD(T), which lacks that Ti case, is off by 6%, 16%, elevenfold, eightfold and 21%. Four more cases have no calculated rate. Nearly all the rates are of silanes and germanes, and none is of Mo, W, Ru, Rh or Ir, nor of an exchange between centres, a silylation, an addition to an oxo or a transfer of O.", "In 47 random cases with a rate, most of them small, a separate search from other random starts gave one over ten times higher in 1 (2%), by 300,000 times, and over ten times lower in 2.", "DFT refines only the potential's lowest saddle for a stage, unless that fails. "], "molecules": {"Nb(CH3)3Cl2": {"spin": "singlet", "reacting_bonds": ["Nb–C 2.13 Å, order 1.13"], "charges_e": ["Nb +0.79"], "dipole_D": 0.05, "symmetry_number": 6}, "CH3OH": {"spin": "singlet", "reacting_bonds": ["H–O 0.96 Å, order 0.98"], "dipole_D": 1.78, "symmetry_number": 1}, "Nb(CH3O)(CH3)2Cl2": {"spin": "singlet", "reacting_bonds": ["Nb–O 1.84 Å, order 1.10"], "charges_e": ["Nb +0.80"], "dipole_D": 4.89, "symmetry_number": 1}, "CH4": {"spin": "singlet", "reacting_bonds": ["H–C 1.10 Å, order 1.00"], "dipole_D": 0.0, "symmetry_number": 12}}, "reaction_enthalpy_at_298_K_kJ_mol": {"ωB97M-V": -168.9, "PW6B95-D3(BJ)": -173.2, "PBE0-D3(BJ)": -167.4, "r²SCAN-D4": -179.4, "CCSD(T)": -175.6, "range": "12.0 kJ/mol, 7% of their mean size", "signs": "agree"}, "of_which_zero_point_kJ_mol": 2.6, "reaction_entropy_at_298_K_J_mol_K": -20.6, "ωB97M-V_reaction_free_energy_at_1_bar_kJ_mol": {"100 °C": -161.3, "200 °C": -159.1, "300 °C": -156.9, "400 °C": -154.6}, "paths": [{"whole_spin": "singlet", "tries": 128, "path": "The lowest found. A lower one may exist.", "stages": [{"saddle_between": "the reactants' complex and the products' complex, by descents on the potential, whose saddle is like this one", "imaginary_mode_cm-1": "1311i", "enthalpy_over_the_free_reactants_at_298_K_kJ_mol": {"ωB97M-V": 30.5, "PW6B95-D3(BJ)": 31.7, "PBE0-D3(BJ)": 26.4, "r²SCAN-D4": 18.0, "CCSD(T)": 23.0, "range": "13.7 kJ/mol, 53% of their mean size", "signs": "agree"}, "of_which_zero_point_kJ_mol": 2.2, "entropy_at_298_K_J_mol_K": -183.5, "parting": ["Nb–C 2.39 Å, order 0.73", "H–O 1.16 Å, order 0.48"], "forming": ["Nb–O 2.10 Å, order 0.51", "H–C 1.46 Å, order 0.35"], "other_bonds_between_the_two": ["Nb–H 2.07 Å, order 0.17"], "charge_on_the_first_reactants_atoms_e": -0.04, "structure_Å": "Nb 0.00 0.00 0.00; C 1.56 1.04 -1.02; H 1.97 1.70 -0.24; H 2.32 0.27 -1.27; H 1.33 1.63 -1.92; C -2.04 -0.67 -0.25; H -2.67 -0.05 -0.91; H -2.11 -1.72 -0.57; H -2.43 -0.58 0.78; C -0.19 -0.65 -2.29; H -0.91 -1.39 -2.68; H 0.69 -0.62 -2.94; H -0.71 0.32 -2.38; Cl -0.98 2.05 0.44; Cl 0.77 -0.36 2.16; C 0.28 -3.22 0.38; H -0.79 -3.46 0.23; H 0.89 -4.03 -0.05; H 0.48 -3.14 1.45; O 0.60 -1.99 -0.25; H 0.20 -1.62 -1.27"}], "lowest_complexes_found": [{"what": "the reactants' complex", "enthalpy_over_the_free_reactants_at_298_K_kJ_mol": {"ωB97M-V": -29.1, "PW6B95-D3(BJ)": -24.2, "PBE0-D3(BJ)": -20.2, "r²SCAN-D4": -24.9, "range": "8.9 kJ/mol, 36% of their mean size", "signs": "agree"}, "entropy_at_298_K_J_mol_K": -157.8, "parting": ["Nb–C 2.16 Å, order 1.08", "H–O 0.96 Å, order 0.95"], "forming": ["Nb–O 2.53 Å, order 0.21", "H–C 2.32 Å, order 0.00"], "charge_on_the_first_reactants_atoms_e": -0.15}]}], "rates": {"°C": [100, 200, 300, 400], "log10_rate_constant_cm3_per_molecule_and_s": {"ωB97M-V": [-19.7, -18.7, -18.0, -17.5], "PW6B95-D3(BJ)": [-19.8, -18.9, -18.1, -17.6], "PBE0-D3(BJ)": [-19.1, -18.3, -17.6, -17.2], "r²SCAN-D4": [-18.0, -17.4, -16.9, -16.5], "CCSD(T)": [-18.7, -17.9, -17.3, -16.9], "range": [1.8, 1.5, 1.2, 1.1]}, "ωB97M-V_log10_chance_per_collision": [-10.3, -9.4, -8.7, -8.2], "ωB97M-V_limited_at_300_°C_by": "a saddle", "ωB97M-V_tunnelling_factor_at_the_highest_saddle": [3.2, 2.0, 1.6, 1.4]}, "run_times": ["search over shapes, conformers and spins, with the learned potential OrbMol-v2, 4 runs (5 to 16 atoms): 9 to 43 s each on 4 vCPUs (AMD EPYC, Intel Xeon).", "ωB97X-D3(BJ) relaxations and vibrations, and single points in four functionals, in PySCF, 2 runs (15 to 16 atoms): 662 to 1,281 s each on 8 vCPUs (AMD EPYC).", "ωB97X-D3(BJ) relaxations and vibrations, and single points in four functionals, in PySCF, 2 runs (5 to 6 atoms): 15 to 31 s each on 4 vCPUs (AMD EPYC).", "search for a reaction's path, with the learned potential OrbMol-v2, 2 runs (21 atoms): 401 to 817 s each on 16 vCPUs (AMD EPYC, Intel Xeon).", "ωB97X-D3(BJ) saddle search and vibrations, and single points in four functionals, in PySCF (21 atoms): 1,750 s on 8 vCPUs (Intel Xeon).", "ωB97X-D3(BJ) relaxation of a complex, its vibrations, and single points in four functionals, in PySCF (21 atoms): 2,049 s on 8 vCPUs (Intel Xeon).", "CCSD(T) in a triple-zeta basis, and MP2 in that and a quadruple-zeta one, in PySCF, 2 runs (16 to 21 atoms): 2,594 to 6,111 s each on 32 vCPUs (AMD EPYC).", "CCSD(T) in a triple-zeta basis, and MP2 in that and a quadruple-zeta one, in PySCF (15 atoms): 2,659 s on 16 vCPUs (Intel Xeon).", "CCSD(T) in a triple-zeta basis, and MP2 in that and a quadruple-zeta one, in PySCF, 2 runs (5 to 6 atoms): 7 to 21 s each on 4 vCPUs (AMD EPYC)."]}